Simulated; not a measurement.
{"material": "P-3m1 ZrTe₂(0001) on I-42m Ag₂BaGeS₄(100)", "family": "metals on semiconductors and insulators", "design": {"substrate": "Ag2BaGeS4", "film": "ZrTe2", "fit": 1}, "method": "One abrupt interface between two stoichiometric slabs in vacuum, at 0 K, with the film strained to the substrate. Indices are on the axes of each space group's standard setting. Each crystal was relaxed beforehand in r²SCAN+rVV10 in VASP. The learned potential PET-MAD ranked its faces and endings, and with D3 chose the arrangement, and but for magnetic metals and some other magnets set the film's thinning and inner displacements and each slab's far face, which DFT holds as they are. r²SCAN+rVV10 in our DFT code (PAW, 480 eV, dipole correction) relaxed up to 6 Å on each side of the interface, and the same atoms of each slab alone, for up to three pairs of endings. The values are those of the pair with the highest work of separation less the cost of its two cuts, which is the potential's less what the bare slabs gain in DFT. Band edges are those of the unstrained bulk crystals in HSE06, plus any spin–orbit shift from r²SCAN in VASP, lined up by the atoms' potentials in each slab's middle, and followed to the interface along any field there.", "check_against_measurements": {"summary": "The barriers were compared with published measurements on 249 pairs, whatever face was measured and with a pair's two barriers related by its measured gap, and were 0.45 eV off for electrons and 0.53 for holes (root mean square), with the largest misses on wide gaps. Their differences between two substrates under one metal beat predicting none, though for electrons only narrowly without the gaps of over 5 eV, but those between two metals on one substrate didn't: they were 0.44 eV off against 0.38, though 70% of those measured at 0.2 eV or more had the right sign. The works were compared with those of 62 pairs, mostly from liquid drops on ceramics or glass and then raised by 28% (the median by which the solid metals' calculated surface energies exceed their liquids' measured surface tensions), and were 0.76 J/m² too high on average, most of all on nitrides, SiC and diamond, and their differences were worse than predicting none (1.04 against 0.54 J/m²). The dipole is unchecked. Where two metals' barriers were calculated to differ by 0.65 eV or more, the measured difference was typically a third of that, so a ranking of metals is the calculation's, and may not hold in real contacts. The 25 electron barriers that were calculated at 0.6 eV or less, with 1.5 eV or more for holes, were 0.5 eV too low on average. About a fifth of the library was added after this comparison: most of its magnets, ordered alloys and semimetals, every crystal of over 24 atoms, and those with Pr, Nd or a noble gas. Eleven electron barriers with those metals, seven of them Cr's, were then 0.77 eV off, or 0.43 without Cr on BN, which was 2.2 eV too low. Three more were stopped unfinished.", "properties": {"electron barrier": {"bar": "missed, with an error in a change of substrate of 0.63 eV, against a bar of 0.40 and 1.31 for predicting no change", "least_change_taken_as_resolved": "0.65 eV"}, "hole barrier": {"bar": "missed, with an error in a change of substrate of 0.80 eV, against a bar of 0.40 and 1.71 for predicting no change", "least_change_taken_as_resolved": "0.8 eV"}}, "failed": {"a barrier's change between two metals on one substrate": "an error of 0.44 eV, against a bar of 0.40 and 0.38 for predicting no change", "work of separation": "an error in a change of 1.04 J/m², against a bar of 0.45 and 0.54 for predicting no change"}}, "known_limit": "Against measurements of liquid metals on crystals with a gap, this method's works of separation did worse than predicting no change. They are those of ideal, clean faces, and can be many times the measured ones, above all on diamond, SiC and nitrides. Our DFT code often warns that a k-mesh, which is shifted off Γ, lacks the crystal's symmetry. For 107 bulk crystals with that warning, the HSE06 gaps were within 0.1 eV of VASP's. Its effect on the slabs is untested.", "warnings": ["Nothing tests how far the two crystals would react in time, or whether this interface could be grown. Other faces, endings or oxygen contents can give very different values."], "caution": "Some of these results are doubtful; see the notes after them.", "substrate": {"formula": "Ag2BaGeS4", "space_group": "I-42m", "lattice_lengths_A": [6.813, 6.813, 8.001], "face": "(100)", "cells_in_the_ending": 1, "outer_planes_before_relaxing": "S₂, Ag₂BaGe at 1.3 Å, S₂ at 2.6 Å", "on_the_relaxed_bare_face": "each element's outermost atom lies at a depth of 0.0 Å for S, 1.2 Å for Ge, 1.4 Å for Ag and 1.4 Å for Ba", "hse06_gap_eV": 1.63, "r2scan_rvv10_gap_without_spin_orbit_coupling_eV": 0.98, "spin_orbit_coupling_included": true, "bare_ionisation_energy_eV": 5.48, "bare_electron_affinity_eV": 3.85}, "film": {"formula": "ZrTe2", "space_group": "P-3m1", "lattice_lengths_A": [3.989, 3.989, 6.779], "face": "(0001)", "cells_in_the_ending": 1, "outer_planes_before_relaxing": "Te, Zr at 1.8 Å", "on_the_relaxed_bare_face": "each element's outermost atom lies at a depth of 0.0 Å for Te and 1.8 Å for Zr", "note": "The lattice lengths are the unstrained crystal's, and the bare levels the strained film's.", "bare_work_function_eV": 5.0}, "fit": "4 cells of ZrTe₂(0001) on 1 of Ag₂BaGeS₄(100), with [1-100] along [010], in 54.5 Å² and 80 atoms; the film is strained by +0.3% and −1.4% in the plane and +0.5% along its normal", "values": {"electron_barrier_eV": 1.21, "hole_barrier_eV": 0.42, "work_of_separation_J_per_m2": 0.26, "shortest_distance_across_A": 3.45, "interface_dipole_eV": -0.05}, "standard_errors": {"electron_barrier_eV": 0.2, "hole_barrier_eV": 0.2, "interface_dipole_eV": 0.2}, "definitions": {"electron_barrier_eV": "The substrate's conduction edge less the Fermi level.", "hole_barrier_eV": "The Fermi level less the substrate's valence edge.", "work_of_separation_J_per_m2": "The energy to part the interface into two relaxed slabs, with the film still strained.", "shortest_distance_across_A": "The shortest distance between an atom of the substrate and one of the film.", "interface_dipole_eV": "How far joining raises the film's levels against the substrate's, from where a common vacuum level puts them.", "standard_errors": "Rough allowances for tied endings, a field in a slab, charge in r²SCAN's bands or a semimetal's gap on the k-mesh. They aren't statistical, and leave out the method's own error."}, "search": ["the learned potential PET-MAD, with D3's dispersion, relaxed 32 placings, and has a work of separation of 0.25 J/m² for this one", "Ag₂BaGeS₄ ends, before relaxing and in one cell of its face, in S₂, Ag₂BaGe at 1.3 Å, S₂ at 2.6 Å", "ZrTe₂ ends, before relaxing and in one cell of its face, in Te, Zr at 1.8 Å"], "other_endings": [], "bonding": "shortest distance across 3.45 Å (Te–S, the film's atom first); contacts within 1.17 times their covalent radii and 0.7 Å of both atoms' shortest: Te–Ba 1.8 per nm² at 4.09 Å", "structure": {"cell_A": [[6.813, 0.0, 0.0], [0.0, 8.001, 0.0], [0.0, 0.0, 50.4]], "symbols": "S S Ag Ag Ba Ge S S S S Ag Ag Ba Ge S S S S Ag Ag Ba Ge S S S S Ag Ag Ba Ge S S S S Ag Ag Ba Ge S S S S Ag Ag Ba Ge S S S S Ag Ag Ba Ge S S Te Zr Te Te Zr Te Te Zr Te Te Zr Te Te Zr Te Te Zr Te Te Zr Te Te Zr Te", "substrate_atoms": 56, "positions_from_the_learned_potential_A": [[5.57, 5.39, 7.03], [1.23, 2.61, 7.03], [3.25, 2.58, 8.43], [3.55, 5.42, 8.43], [0.0, 8.0, 8.46], [6.81, 4.0, 8.22], [5.45, 2.77, 9.56], [1.36, 5.23, 9.56], [2.09, 1.25, 10.53], [4.72, 6.75, 10.53], [0.04, 6.13, 11.76], [6.77, 1.87, 11.76], [3.41, 4.0, 11.85], [3.41, 0.0, 11.8], [2.11, 6.75, 13.1], [4.7, 1.25, 13.1], [5.52, 5.25, 13.92], [1.29, 2.75, 13.92], [3.41, 2.0, 15.22], [3.41, 6.0, 15.22], [0.0, 0.0, 15.22], [0.0, 4.0, 15.22], [5.52, 2.75, 16.51], [1.29, 5.25, 16.51], [2.11, 1.25, 17.33], [4.7, 6.75, 17.33], [0.0, 6.0, 18.62], [0.0, 2.0, 18.62], [3.41, 4.0, 18.62], [3.41, 0.0, 18.62], [2.11, 6.75, 19.92], [4.7, 1.25, 19.92], [5.52, 5.25, 20.74], [1.29, 2.75, 20.74], [3.41, 2.0, 22.03], [3.41, 6.0, 22.03], [0.0, 0.0, 22.03], [0.0, 4.0, 22.03], [5.52, 2.75, 23.32], [1.29, 5.25, 23.32], [2.11, 1.25, 24.14], [4.7, 6.75, 24.14], [0.0, 6.37, 25.45], [6.81, 1.6, 25.45], [3.41, 4.0, 25.41], [3.41, 0.0, 25.45], [2.1, 6.77, 26.74], [4.71, 1.23, 26.74], [5.49, 5.3, 27.64], [1.34, 2.68, 27.64], [3.46, 2.57, 28.87], [3.34, 5.43, 28.83], [0.01, 7.99, 28.95], [0.0, 3.99, 28.91], [5.54, 2.66, 30.12], [1.29, 5.31, 30.13], [5.33, 2.34, 43.37], [4.2, 0.34, 41.59], [6.48, 0.35, 39.81], [5.37, 2.34, 36.54], [4.23, 0.35, 34.76], [6.53, 0.33, 32.97], [5.33, 6.34, 43.37], [4.2, 4.34, 41.59], [6.48, 4.35, 39.81], [5.36, 6.37, 36.55], [4.23, 4.34, 34.78], [6.51, 4.35, 33.07], [1.92, 4.34, 43.37], [0.8, 2.34, 41.59], [3.08, 2.35, 39.81], [1.96, 4.34, 36.57], [0.83, 2.34, 34.77], [3.11, 2.36, 32.97], [1.92, 0.34, 43.37], [0.8, 6.34, 41.59], [3.08, 6.35, 39.81], [1.97, 0.36, 36.55], [0.84, 6.33, 34.8], [3.11, 6.35, 33.0]], "relaxed_positions_A": [[5.57, 5.39, 7.03], [1.23, 2.61, 7.03], [3.25, 2.58, 8.43], [3.55, 5.42, 8.43], [0.0, 8.0, 8.46], [6.81, 4.0, 8.22], [5.45, 2.77, 9.56], [1.36, 5.23, 9.56], [2.09, 1.25, 10.53], [4.72, 6.75, 10.53], [0.04, 6.13, 11.76], [6.77, 1.87, 11.76], [3.41, 4.0, 11.85], [3.41, 0.0, 11.8], [2.11, 6.75, 13.1], [4.7, 1.25, 13.1], [5.52, 5.25, 13.92], [1.29, 2.75, 13.92], [3.41, 2.0, 15.22], [3.41, 6.0, 15.22], [0.0, 0.0, 15.22], [0.0, 4.0, 15.22], [5.52, 2.75, 16.51], [1.29, 5.25, 16.51], [2.11, 1.25, 17.33], [4.7, 6.75, 17.33], [0.0, 6.0, 18.62], [0.0, 2.0, 18.62], [3.41, 4.0, 18.62], [3.41, 0.0, 18.62], [2.11, 6.75, 19.92], [4.7, 1.25, 19.92], [5.52, 5.25, 20.74], [1.29, 2.75, 20.74], [3.41, 2.0, 22.03], [3.41, 6.0, 22.03], [0.0, 0.0, 22.03], [0.0, 4.0, 22.03], [5.52, 2.75, 23.32], [1.29, 5.25, 23.32], [2.11, 1.25, 24.14], [4.7, 6.75, 24.14], [-0.0, 6.37, 25.45], [6.81, 1.61, 25.45], [3.41, 4.0, 25.4], [3.41, 0.0, 25.45], [2.1, 6.76, 26.73], [4.72, 1.24, 26.74], [5.48, 5.29, 27.66], [1.35, 2.69, 27.66], [3.48, 2.57, 28.86], [3.33, 5.43, 28.82], [0.01, 7.99, 28.92], [0.01, 3.98, 28.94], [5.55, 2.64, 30.15], [1.29, 5.31, 30.15], [5.32, 2.35, 43.33], [4.2, 0.34, 41.55], [6.48, 0.35, 39.77], [5.36, 2.34, 36.55], [4.22, 0.36, 34.77], [6.53, 0.33, 32.99], [5.32, 6.35, 43.33], [4.2, 4.34, 41.55], [6.48, 4.35, 39.77], [5.35, 6.37, 36.56], [4.23, 4.35, 34.79], [6.51, 4.36, 33.06], [1.92, 4.35, 43.33], [0.79, 2.34, 41.55], [3.07, 2.35, 39.77], [1.96, 4.34, 36.57], [0.82, 2.37, 34.77], [3.11, 2.36, 32.98], [1.92, 0.35, 43.33], [0.79, 6.34, 41.55], [3.07, 6.35, 39.77], [1.95, 0.36, 36.56], [0.83, 6.34, 34.81], [3.11, 6.36, 33.0]], "largest_force_eV_per_A": 0.021}, "notes_on_the_results": {"warnings": ["The Fermi level has reached r²SCAN's own valence band, whose carriers hold it back, so the barriers are less sure. The edges are read just behind the relaxed atoms.", "ZrTe₂ has few states at its Fermi level, which its faces, strain or doping can therefore move, and it's calculated without spin–orbit coupling."]}, "run_times": ["structure search with the learned potential PET-MAD and D3 (80 atoms): 206 s on 16 vCPUs (AMD EPYC).", "r²SCAN+rVV10 potentials and edges of a bulk crystal in our DFT code (8 atoms): 5 s on 16 vCPUs (AMD EPYC).", "HSE06 band edges of a bulk crystal in our DFT code (8 atoms): 12 s on 16 vCPUs (AMD EPYC).", "r²SCAN+rVV10 relaxation of a slab in our DFT code, 3 runs (24 to 80 atoms): 28 to 152 s each on 16 vCPUs (AMD EPYC).", "r²SCAN+rVV10 single point of a slab in our DFT code (80 atoms): 263 s on 60 vCPUs (AMD EPYC).", "r²SCAN+rVV10 single point of a slab in our DFT code, 2 runs (24 to 56 atoms): 95 to 241 s each on 16 vCPUs (AMD EPYC)."]}